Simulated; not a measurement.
{"material": "Fd-3m MgAl₂O₄(110) on F-43m BP(110)", "family": "junctions of semiconductors and insulators", "design": {"substrate": "BP", "film": "MgAl2O4", "fit": 1}, "method": "One abrupt interface between two stoichiometric slabs in vacuum, at 0 K, with the film strained to the substrate. Indices are on the axes of each space group's standard setting. Each crystal was relaxed beforehand in r²SCAN+rVV10 in VASP. The learned potential PET-MAD ranked its faces and endings, and with D3 chose the arrangement, and but for magnetic metals and some other magnets set the film's thinning and inner displacements and each slab's far face, which DFT holds as they are. r²SCAN+rVV10 in our DFT code (PAW, 480 eV, dipole correction) relaxed up to 6 Å on each side of the interface, and the same atoms of each slab alone, for up to three pairs of endings. The values are those of the pair with the highest work of separation less the cost of its two cuts, which is the potential's less what the bare slabs gain in DFT. Band edges are those of the unstrained bulk crystals in HSE06, plus any spin–orbit shift from r²SCAN in VASP, lined up by the atoms' potentials in each slab's middle, and followed to the interface along any field there.", "check_against_measurements": {"summary": "The valence offsets were compared with published measurements on 103 pairs, whatever face was measured, and the conduction offsets on 40, many of them derived from measured gaps. They were 0.91 and 0.93 eV off (root mean square). Half of the valence offsets were within 0.38 eV, but 19 missed by over 1 eV, and the worst by 3.9 eV. Sorted afterwards, those with a face that is said to be made neutral by a partly filled plane, or with a warning of a field, did no better than predicting no change, and those with a gap of over 6 eV were about 1.2 eV off. The work and the dipole are unchecked. About a fifth of the library was added after this comparison: most of its magnets, ordered alloys and semimetals, every crystal of over 24 atoms, and those with Pr, Nd or a noble gas.", "properties": {"valence offset": {"bar": "missed, with a mean error in a change of 0.92 eV, against a bar of 0.35 and 1.76 for predicting no change", "least_change_taken_as_resolved": "0.95 eV"}, "conduction offset": {"bar": "missed, with a mean error in a change of 0.70 eV, against a bar of 0.35 and 1.42 for predicting no change", "least_change_taken_as_resolved": "0.95 eV"}}}, "known_limit": "Our DFT code often warns that a k-mesh, which is shifted off Γ, lacks the crystal's symmetry. For 107 bulk crystals with that warning, the HSE06 gaps were within 0.1 eV of VASP's. Its effect on the slabs is untested.", "warnings": ["Nothing tests how far the two crystals would react in time, or whether this interface could be grown. Other faces, endings or oxygen contents can give very different values."], "caution": "Some of these results are doubtful; see the notes after them.", "substrate": {"formula": "BP", "space_group": "F-43m", "lattice_lengths_A": [4.527, 4.527, 4.527], "face": "(110)", "cells_in_the_ending": 1, "outer_planes_before_relaxing": "BP, BP at 1.6 Å", "on_the_relaxed_bare_face": "each element's outermost atom lies at a depth of 0.0 Å for P and 0.5 Å for B", "hse06_gap_eV": 1.95, "r2scan_rvv10_gap_without_spin_orbit_coupling_eV": 1.38, "spin_orbit_coupling_included": false, "bare_ionisation_energy_eV": 6.09, "bare_electron_affinity_eV": 4.14}, "film": {"formula": "MgAl2O4", "space_group": "Fd-3m", "lattice_lengths_A": [8.062, 8.062, 8.062], "face": "(110)", "cells_in_the_ending": 1, "outer_planes_before_relaxing": "AlO, O at 0.3 Å, Mg₂Al₂O₄ at 1.6 Å, Al₂O₂ at 2.9 Å (the cut goes through a plane of Al₂O₂, and leaves it partly filled, with AlO)", "on_the_relaxed_bare_face": "each element's outermost atom lies at a depth of 0.0 Å for O, 0.4 Å for Al and 1.2 Å for Mg", "note": "The lattice lengths are the unstrained crystal's, and the bare levels the strained film's.", "hse06_gap_eV": 7.27, "r2scan_rvv10_gap_without_spin_orbit_coupling_eV": 6.22, "spin_orbit_coupling_included": false, "bare_ionisation_energy_eV": 8.09, "bare_electron_affinity_eV": 0.82}, "fit": "1 cell of MgAl₂O₄(110) on 3 of BP(110), with [1-10] along [1-1-2], in 43.5 Å² and 182 atoms; the film is strained by −2.7% and −2.7% in the plane and +1.8% along its normal", "values": {"valence_offset_eV": -3.37, "conduction_offset_eV": 1.95, "work_of_separation_J_per_m2": 1.57, "shortest_distance_across_A": 1.45, "interface_dipole_eV": -1.37, "alignment": "straddling (type I), with the lower conduction edge in BP and the higher valence edge in BP"}, "standard_errors": {}, "definitions": {"valence_offset_eV": "The film's valence edge less the substrate's.", "conduction_offset_eV": "The film's conduction edge less the substrate's.", "work_of_separation_J_per_m2": "The energy to part the interface into two relaxed slabs, with the film still strained.", "shortest_distance_across_A": "The shortest distance between an atom of the substrate and one of the film.", "interface_dipole_eV": "How far joining raises the film's levels against the substrate's, from where a common vacuum level puts them."}, "search": ["the learned potential PET-MAD, with D3's dispersion, relaxed 32 placings, and has a work of separation of 1.59 J/m² for this one", "BP ends, before relaxing and in one cell of its face, in BP, BP at 1.6 Å", "MgAl₂O₄ ends, before relaxing and in one cell of its face, in AlO, O at 0.3 Å, Mg₂Al₂O₄ at 1.6 Å, Al₂O₂ at 2.9 Å (the cut goes through a plane of Al₂O₂, and leaves it partly filled, with AlO)"], "other_endings": [], "bonding": "shortest distance across 1.45 Å (O–B, the film's atom first); contacts within 1.17 times their covalent radii and 0.7 Å of both atoms' shortest: O–B 4.6 per nm² at 1.45–1.55 Å, Al–P 2.3 per nm² at 2.39 Å, Mg–P 2.3 per nm² at 2.77 Å", "structure": {"cell_A": [[3.201, 4.527, 0.0], [-6.402, 4.527, 0.0], [0.0, 0.0, 56.0]], "symbols": "B P B P B P B P B P B P B P B P B P B P B P B P B P B P B P B P B P B P B P B P B P B P B P B P B P B P B P B P B P B P B P B P B P B P B P B P B P B P B P B P B P B P O Al O Mg Mg Al Al O O O O O O Al Al O O Mg Mg Al Al O O O O O O Al Al O O Mg Mg Al Al O O O O O O Al Al O O Mg Mg Al Al O O O O O O Al Al O O Mg Mg Al Al O O O O O O Al Al O O Mg Mg Al Al O O O O O O Al Al O O Mg Mg Al Al O O O O O Al O", "substrate_atoms": 84, "positions_from_the_learned_potential_A": [[-1.6, 6.56, 7.17], [-3.2, 5.61, 6.7], [-3.2, 4.53, 8.42], [-4.8, 3.43, 8.44], [-1.6, 6.79, 10.06], [-3.2, 5.66, 10.04], [-3.2, 4.53, 11.65], [-1.6, 7.92, 11.65], [-1.6, 6.79, 13.25], [-3.2, 5.66, 13.25], [-3.2, 4.53, 14.85], [-4.8, 3.4, 14.85], [-1.6, 6.79, 16.45], [-3.2, 5.66, 16.45], [-3.2, 4.53, 18.05], [-4.8, 3.4, 18.05], [-1.6, 6.79, 19.65], [-3.2, 5.66, 19.65], [-3.2, 4.53, 21.25], [-4.8, 3.4, 21.25], [-1.6, 6.79, 22.87], [-3.2, 5.65, 22.87], [-3.21, 4.52, 24.49], [-1.61, 7.91, 24.48], [-1.63, 6.8, 26.12], [-3.21, 5.64, 26.11], [-3.22, 4.48, 27.73], [-1.63, 7.85, 27.8], [-4.8, 6.56, 7.17], [0.0, 1.09, 6.7], [0.0, 0.0, 8.42], [1.6, 3.43, 8.44], [-4.8, 6.79, 10.06], [0.0, 1.13, 10.04], [0.0, 0.0, 11.65], [1.6, 3.4, 11.65], [1.6, 2.26, 13.25], [-0.0, 1.13, 13.25], [0.0, 0.0, 14.85], [1.6, 3.4, 14.85], [1.6, 2.26, 16.45], [-0.0, 1.13, 16.45], [0.0, 0.0, 18.05], [1.6, 3.4, 18.05], [1.6, 2.26, 19.65], [-0.0, 1.13, 19.65], [0.0, 0.0, 21.25], [1.6, 3.4, 21.25], [-4.8, 6.79, 22.84], [0.0, 1.13, 22.83], [-3.2, 9.05, 24.41], [1.6, 3.4, 24.42], [-4.8, 6.77, 25.99], [0.01, 1.12, 25.97], [0.01, 0.05, 27.6], [1.6, 3.42, 27.59], [-1.6, 2.03, 7.17], [0.0, 5.61, 6.7], [0.0, 4.53, 8.42], [-1.6, 3.43, 8.44], [-1.6, 2.26, 10.06], [0.0, 5.66, 10.04], [-0.0, 4.53, 11.65], [-1.6, 3.4, 11.65], [-1.6, 2.26, 13.25], [-0.0, 5.66, 13.25], [-0.0, 4.53, 14.85], [-1.6, 3.4, 14.85], [-1.6, 2.26, 16.45], [-0.0, 5.66, 16.45], [-0.0, 4.53, 18.05], [-1.6, 3.4, 18.05], [-1.6, 2.26, 19.65], [-0.0, 5.66, 19.65], [-0.0, 4.53, 21.25], [-1.6, 3.4, 21.25], [-1.6, 2.27, 22.85], [-0.0, 5.67, 22.85], [-0.0, 4.54, 24.44], [-1.6, 3.4, 24.45], [-1.57, 2.26, 26.05], [-0.0, 5.72, 26.05], [-0.03, 4.33, 27.31], [-1.58, 3.4, 27.68], [0.96, 3.35, 49.3], [-4.58, 6.44, 48.95], [-3.13, 5.38, 49.06], [-0.57, 3.51, 48.05], [2.24, 4.55, 48.02], [-3.74, 4.11, 47.8], [-2.23, 6.17, 47.62], [-3.73, 7.26, 47.57], [-0.69, 5.34, 47.69], [-5.43, 5.13, 48.1], [-2.39, 2.94, 47.85], [-3.23, 5.2, 46.42], [-1.37, 7.46, 46.65], [0.21, 6.35, 46.49], [-4.64, 6.39, 46.22], [0.24, 2.89, 46.25], [1.7, 5.25, 46.26], [-2.19, 8.02, 44.97], [-2.24, 4.64, 44.88], [0.93, 4.11, 44.94], [-0.67, 1.82, 44.96], [-2.27, 2.77, 44.95], [-5.45, 5.38, 44.91], [-0.5, 5.32, 44.92], [-4.0, 7.43, 44.86], [1.66, 5.28, 43.65], [0.22, 2.91, 43.65], [-4.66, 6.36, 43.48], [0.14, 6.35, 43.48], [-1.38, 7.43, 43.31], [-3.14, 5.28, 43.31], [-0.62, 3.5, 42.03], [2.5, 4.69, 42.03], [-3.86, 4.09, 42.03], [-2.26, 6.35, 42.03], [-3.88, 7.32, 42.03], [-0.64, 5.39, 42.03], [-5.31, 5.3, 42.03], [-2.42, 2.89, 42.03], [-3.14, 5.28, 40.75], [-1.39, 7.43, 40.75], [0.14, 6.36, 40.58], [-4.66, 6.35, 40.58], [0.22, 2.91, 40.41], [1.66, 5.28, 40.41], [-2.22, 8.02, 39.13], [-2.3, 4.69, 39.13], [0.94, 4.09, 39.13], [-0.66, 1.83, 39.13], [-2.28, 2.79, 39.13], [-5.44, 5.39, 39.13], [-0.51, 5.3, 39.13], [-4.02, 7.41, 39.13], [1.66, 5.28, 37.85], [0.22, 2.91, 37.85], [-4.66, 6.36, 37.68], [0.14, 6.35, 37.68], [-1.38, 7.43, 37.51], [-3.14, 5.28, 37.51], [-0.62, 3.5, 36.23], [2.5, 4.69, 36.23], [-3.86, 4.09, 36.23], [-2.26, 6.35, 36.23], [-3.88, 7.32, 36.23], [-0.64, 5.39, 36.23], [-5.31, 5.3, 36.23], [-2.42, 2.89, 36.23], [-3.14, 5.28, 34.95], [-1.39, 7.43, 34.95], [0.14, 6.36, 34.78], [-4.66, 6.35, 34.78], [0.22, 2.91, 34.61], [1.66, 5.28, 34.61], [-2.22, 8.02, 33.33], [-2.26, 4.65, 33.37], [0.93, 4.1, 33.32], [-0.68, 1.83, 33.31], [-2.3, 2.77, 33.34], [-5.44, 5.4, 33.37], [-0.5, 5.29, 33.32], [-4.01, 7.44, 33.35], [1.68, 5.25, 32.02], [0.22, 2.9, 31.99], [-4.63, 6.37, 31.98], [0.14, 6.29, 31.81], [-1.45, 7.41, 31.66], [-3.08, 5.34, 31.78], [-0.72, 3.51, 30.32], [2.54, 4.68, 30.39], [-3.76, 4.09, 30.66], [-2.22, 6.3, 30.41], [-3.89, 7.28, 30.42], [-0.7, 5.37, 30.44], [-5.23, 5.2, 30.69], [-2.45, 2.95, 30.6], [-3.28, 5.22, 29.08], [-4.84, 6.22, 29.22], [-0.06, 1.0, 28.7]], "relaxed_positions_A": [[-1.6, 6.56, 7.17], [-3.2, 5.61, 6.7], [-3.2, 4.53, 8.42], [-4.8, 3.43, 8.44], [-1.6, 6.79, 10.06], [-3.2, 5.66, 10.04], [-3.2, 4.53, 11.65], [-1.6, 7.92, 11.65], [-1.6, 6.79, 13.25], [-3.2, 5.66, 13.25], [-3.2, 4.53, 14.85], [-4.8, 3.4, 14.85], [-1.6, 6.79, 16.45], [-3.2, 5.66, 16.45], [-3.2, 4.53, 18.05], [-4.8, 3.4, 18.05], [-1.6, 6.79, 19.65], [-3.2, 5.66, 19.65], [-3.2, 4.53, 21.25], [-4.8, 3.4, 21.25], [-1.6, 6.79, 22.87], [-3.2, 5.65, 22.87], [-3.2, 4.52, 24.49], [-1.61, 7.92, 24.49], [-1.63, 6.8, 26.12], [-3.2, 5.64, 26.11], [-3.2, 4.49, 27.74], [-1.63, 7.85, 27.81], [-4.8, 6.56, 7.17], [0.0, 1.09, 6.7], [0.0, 0.0, 8.42], [1.6, 3.43, 8.44], [-4.8, 6.79, 10.06], [0.0, 1.13, 10.04], [0.0, 0.0, 11.65], [1.6, 3.4, 11.65], [1.6, 2.26, 13.25], [0.0, 1.13, 13.25], [0.0, 0.0, 14.85], [1.6, 3.4, 14.85], [1.6, 2.26, 16.45], [0.0, 1.13, 16.45], [0.0, 0.0, 18.05], [1.6, 3.4, 18.05], [1.6, 2.26, 19.65], [0.0, 1.13, 19.65], [0.0, 0.0, 21.25], [1.6, 3.4, 21.25], [-4.8, 6.79, 22.84], [0.0, 1.13, 22.84], [-3.2, 9.05, 24.41], [1.61, 3.4, 24.43], [-4.79, 6.77, 25.98], [0.01, 1.12, 25.98], [0.01, 0.06, 27.62], [1.6, 3.41, 27.59], [-1.6, 2.03, 7.17], [0.0, 5.61, 6.7], [0.0, 4.53, 8.42], [-1.6, 3.43, 8.44], [-1.6, 2.26, 10.06], [0.0, 5.66, 10.04], [0.0, 4.53, 11.65], [-1.6, 3.4, 11.65], [-1.6, 2.26, 13.25], [0.0, 5.66, 13.25], [0.0, 4.53, 14.85], [-1.6, 3.4, 14.85], [-1.6, 2.26, 16.45], [0.0, 5.66, 16.45], [0.0, 4.53, 18.05], [-1.6, 3.4, 18.05], [-1.6, 2.26, 19.65], [0.0, 5.66, 19.65], [0.0, 4.53, 21.25], [-1.6, 3.4, 21.25], [-1.6, 2.27, 22.85], [-0.0, 5.67, 22.85], [0.0, 4.53, 24.44], [-1.6, 3.4, 24.46], [-1.57, 2.26, 26.06], [-0.0, 5.72, 26.05], [-0.04, 4.32, 27.3], [-1.59, 3.37, 27.72], [0.96, 3.34, 49.34], [-4.58, 6.42, 48.99], [-3.13, 5.36, 49.1], [-0.57, 3.49, 48.09], [2.24, 4.54, 48.06], [-3.75, 4.09, 47.84], [-2.23, 6.16, 47.67], [-3.73, 7.25, 47.61], [-0.7, 5.33, 47.73], [-5.44, 5.11, 48.14], [-2.39, 2.92, 47.89], [-3.23, 5.19, 46.47], [-1.37, 7.44, 46.69], [0.21, 6.34, 46.53], [-4.64, 6.37, 46.26], [0.24, 2.87, 46.3], [1.7, 5.24, 46.3], [-2.19, 8.0, 45.01], [-2.24, 4.62, 44.92], [0.92, 4.1, 44.99], [-0.67, 1.81, 45.0], [-2.28, 2.75, 44.99], [-5.46, 5.37, 44.96], [-0.5, 5.3, 44.97], [-4.0, 7.42, 44.9], [1.66, 5.26, 43.7], [0.21, 2.89, 43.7], [-4.66, 6.34, 43.53], [0.14, 6.34, 43.53], [-1.39, 7.42, 43.36], [-3.14, 5.26, 43.36], [-0.62, 3.48, 42.08], [2.5, 4.67, 42.08], [-3.86, 4.08, 42.08], [-2.26, 6.34, 42.08], [-3.88, 7.31, 42.08], [-0.64, 5.38, 42.08], [-5.31, 5.28, 42.08], [-2.42, 2.87, 42.08], [-3.14, 5.26, 40.8], [-1.39, 7.42, 40.79], [0.14, 6.34, 40.63], [-4.66, 6.34, 40.63], [0.21, 2.89, 40.46], [1.66, 5.26, 40.46], [-2.22, 8.01, 39.17], [-2.3, 4.67, 39.17], [0.94, 4.08, 39.17], [-0.66, 1.81, 39.17], [-2.28, 2.78, 39.17], [-5.45, 5.38, 39.17], [-0.51, 5.28, 39.17], [-4.02, 7.4, 39.17], [1.66, 5.26, 37.89], [0.21, 2.89, 37.89], [-4.66, 6.34, 37.72], [0.14, 6.34, 37.72], [-1.39, 7.42, 37.55], [-3.14, 5.26, 37.55], [-0.62, 3.48, 36.27], [2.5, 4.67, 36.27], [-3.86, 4.08, 36.27], [-2.26, 6.34, 36.27], [-3.88, 7.31, 36.27], [-0.64, 5.38, 36.27], [-5.31, 5.28, 36.27], [-2.42, 2.87, 36.27], [-3.14, 5.26, 34.99], [-1.39, 7.42, 34.99], [0.14, 6.34, 34.82], [-4.66, 6.34, 34.82], [0.21, 2.89, 34.65], [1.66, 5.26, 34.65], [-2.22, 8.01, 33.36], [-2.27, 4.64, 33.39], [0.93, 4.09, 33.36], [-0.68, 1.82, 33.35], [-2.3, 2.76, 33.38], [-5.44, 5.38, 33.41], [-0.5, 5.28, 33.36], [-4.01, 7.42, 33.39], [1.68, 5.24, 32.06], [0.22, 2.89, 32.03], [-4.64, 6.36, 32.01], [0.13, 6.28, 31.84], [-1.46, 7.4, 31.69], [-3.08, 5.33, 31.79], [-0.72, 3.49, 30.36], [2.52, 4.69, 30.4], [-3.77, 4.07, 30.67], [-2.22, 6.29, 30.43], [-3.9, 7.28, 30.45], [-0.7, 5.35, 30.46], [-5.24, 5.19, 30.72], [-2.45, 2.94, 30.64], [-3.28, 5.22, 29.1], [-4.84, 6.21, 29.24], [-0.05, 1.02, 28.71]], "largest_force_eV_per_A": 0.03}, "notes_on_the_results": {"warnings": ["MgAl₂O₄'s bare levels, and so the dipole, are those of its partly filled plane, and may be far from a real surface's. So may the line-up, where the crystals hardly bond.", "The joined cell has rearranged, moving an atom of O in MgAl₂O₄ by 1.9 Å, and another search could end elsewhere."]}, "run_times": ["structure search with the learned potential PET-MAD and D3 (182 atoms): 608 s on 16 vCPUs (AMD EPYC).", "r²SCAN+rVV10 potentials and edges of a bulk crystal in our DFT code, 2 runs (2 to 14 atoms): 4 to 6 s each on 16 vCPUs (AMD EPYC, Intel Xeon).", "HSE06 band edges of a bulk crystal in our DFT code, 2 runs (2 to 14 atoms): 7 to 11 s each on 16 vCPUs (Intel Xeon).", "r²SCAN+rVV10 relaxation of a slab in our DFT code, 3 runs (84 to 182 atoms): 54 to 270 s each on 16 vCPUs (AMD EPYC).", "r²SCAN+rVV10 single point of a slab in our DFT code, 3 runs (84 to 182 atoms): 26 to 163 s each on 16 vCPUs (AMD EPYC, Intel Xeon)."]}